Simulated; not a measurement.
{"series": "The 180° wall on (100), with the tetragonal pattern kept and the polar layers shifted by half a cell, moving so that each oxygen stays within its own tetrahedron of cations, in bulk ZrO₂ that is strained across its polar axis", "what_changes": "the strain along a", "about": "These values are gathered from the members' own records, and the series may have further members that aren't given here. A pair of members is compared in the methods that have both. The methods disagree on it if two put it in opposite orders, each by more than any stated margin, and it's otherwise too close to tell if one is within that margin. Signs are counted likewise. A percentage is null where the mean size is within the margin. Agreement between methods doesn't show that they're right.", "quantities": [{"quantity": "the wall's energy, in mJ/m²", "methods_and_checks": ["Plane-wave PAW DFT at 0 K in the DFT code. r²SCAN+rVV10, r²SCAN and PBEsol each have their own structures, and the LDA and HSE06 are single points on the first's, scaled to their own lattices. No directly measured wall energy was found to check these against."], "members": [{"member": "−1.5%", "r²SCAN+rVV10": 363.9, "r²SCAN": 350.9, "PBEsol": 339.5, "LDA": 318.6, "HSE06": 337.0}, {"member": "+1.5%", "note": "In r²SCAN there is no value, since the domains didn't keep their structure. In PBEsol there is no value, since the domains didn't keep their structure.", "r²SCAN+rVV10": 331.6, "LDA": 411.8, "HSE06": 236.6}], "agreement": {"margin": 2.0, "all methods": {"on_each_member's_sign": {"agree": 2, "disagree": 0}, "on_each_pair's_order": {"agree": 0, "disagree": 1}}, "LDA against r²SCAN+rVV10": {"on_each_member's_sign": {"agree": 2, "disagree": 0}, "on_each_pair's_order": {"agree": 0, "disagree": 1}, "mean_difference": 17.5, "mean_absolute_difference_as_percent_of_the_mean_size": 18.0, "mean_absolute_difference_in_changes_between_members_as_percent_of_their_mean_size": 388.5}, "HSE06 against r²SCAN+rVV10": {"on_each_member's_sign": {"agree": 2, "disagree": 0}, "on_each_pair's_order": {"agree": 1, "disagree": 0}, "mean_difference": -61.0, "mean_absolute_difference_as_percent_of_the_mean_size": 17.5, "mean_absolute_difference_in_changes_between_members_as_percent_of_their_mean_size": 210.8}}}]}